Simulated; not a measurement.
{"series": "Core-level shifts of the host's atoms around a guest on a site of Mg in rock-salt MgO", "what_changes": "the guest and the charge, and with them at times the shape or the kind of site", "about": "These values are gathered from the members' own records, and the series may have further members that aren't given here. A pair of members is compared in the methods that have both. The methods disagree on it if two put it in opposite orders, each by more than any stated margin, and it's otherwise too close to tell if one is within that margin. Signs are counted likewise. A percentage is null where the mean size is within the margin. Agreement between methods doesn't show that they're right.", "quantities": [{"quantity": "the O 1s shift of any O that is bonded to H, or else of the defect's own O, or else of the one whose bonds it changes most, or if our count of bonds finds none, of the one within 5.5 Å that has the largest initial-state shift, against its own site in the perfect crystal (or, if it's on none, the mean of the sites), in eV", "methods_and_checks": ["Each is a ΔSCF shift in VASP, with a whole core hole, on r²SCAN's structure in a cell of 160 sites, and is positive for a higher binding energy. A small v is a vacancy. This method missed its lab check: r²SCAN's shifts of hosts' atoms were a mean 56% off those measured for the same bonds at surfaces, at interfaces and in films, mostly too large at charged defects and too small at neutral ones, and its shifts of guests were 89% off. That of Si–H in silicon had the wrong sign, and no metal's line was checked."], "members": [{"member": "Ag_Mg(-1)", "note": "The O is on or near a site of its own, 2.3 Å from the nearest part of the defect, and has 5 Mg at 1.95 to 2.10 Å and 1 Ag at 2.31 Å.", "r²SCAN": -0.97, "HSE06": -0.93, "PBEsol": -0.92}, {"member": "Al_Mg(+1)", "note": "The O is on or near a site of its own, 2.0 Å from the nearest part of the defect, and has 1 Al at 1.97 Å and 5 Mg at 2.11 to 2.26 Å.", "r²SCAN": 0.76, "HSE06": 0.76, "PBEsol": 0.73}, {"member": "Au_Mg(-1)", "note": "The O is on or near a site of its own, 2.3 Å from the nearest part of the defect, and has 5 Mg at 1.93 to 2.11 Å and 1 Au at 2.35 Å.", "r²SCAN": -1.12, "HSE06": -1.06, "PBEsol": -1.06}, {"member": "B_Mg(+1)", "note": "The O is on or near a site of its own, 1.4 Å from the nearest part of the defect, and has 1 B at 1.41 Å and 4 Mg at 2.17 to 2.25 Å.", "r²SCAN": 2.36, "HSE06": 2.37, "PBEsol": 2.23}, {"member": "B_Mg(-1)", "note": "The O is on or near a site of its own, 1.4 Å from the nearest part of the defect, and has 1 B at 1.36 Å and 5 Mg at 2.20 to 2.23 Å. Another O shifts the other way, by -1.35 eV in r²SCAN.", "r²SCAN": 1.82, "HSE06": 1.9, "PBEsol": 1.71}, {"member": "Cd_Mg(0)", "note": "The O is on or near a site of its own, 2.2 Å from the nearest part of the defect, and has 5 Mg at 2.01 to 2.13 Å and 1 Cd at 2.23 Å.", "r²SCAN": -0.13, "HSE06": -0.1, "PBEsol": -0.12}, {"member": "Co_Mg(+1)", "note": "The O is on or near a site of its own, 2.0 Å from the nearest part of the defect, and has 1 Co at 1.99 Å and 5 Mg at 2.10 to 2.25 Å. In the search for starts, another spin was too close to this closed shell to tell which is lower.", "r²SCAN": 0.63, "HSE06": 0.69, "PBEsol": 0.61}, {"member": "Cu_Mg(-1)", "note": "The O is on or near a site of its own, 2.2 Å from the nearest part of the defect, and has 5 Mg at 2.00 to 2.08 Å and 1 Cu at 2.23 Å.", "r²SCAN": -0.85, "HSE06": -0.82, "PBEsol": -0.81}, {"member": "Ga_Mg(+1)", "note": "The O is on or near a site of its own, 2.0 Å from the nearest part of the defect, and has 1 Ga at 2.03 Å and 5 Mg at 2.12 to 2.20 Å.", "r²SCAN": 0.75, "HSE06": 0.76, "PBEsol": 0.72}, {"member": "Ga_Mg(-1)", "note": "The O is on or near a site of its own, 2.3 Å from the nearest part of the defect, and has 5 Mg at 1.95 to 2.11 Å and 1 Ga at 2.32 Å.", "r²SCAN": -1.28, "HSE06": -1.25, "PBEsol": -1.16}, {"member": "Ge_Mg(+2)", "note": "The O is on or near a site of its own, 1.9 Å from the nearest part of the defect, and has 1 Ge at 1.94 Å and 5 Mg at 2.14 to 2.33 Å.", "r²SCAN": 1.55, "HSE06": 1.56, "PBEsol": 1.49}, {"member": "Ge_Mg(0)", "note": "The O is on or near a site of its own, 2.2 Å from the nearest part of the defect, and has 5 Mg at 2.02 to 2.13 Å and 1 Ge at 2.23 Å.", "r²SCAN": -0.38, "HSE06": -0.35, "PBEsol": -0.32}, {"member": "Hf_Mg(+2)", "note": "The O is on or near a site of its own, 2.1 Å from the nearest part of the defect, and has 1 Hf at 2.08 Å and 5 Mg at 2.17 Å.", "r²SCAN": 1.55, "HSE06": 1.57, "PBEsol": 1.49}, {"member": "Hg_Mg(0)", "note": "The O is on or near a site of its own, 2.3 Å from the nearest part of the defect, and has 5 Mg at 1.98 to 2.13 Å and 1 Hg at 2.28 Å.", "r²SCAN": -0.29, "HSE06": -0.24, "PBEsol": -0.26}, {"member": "Li_Mg(-1)", "note": "The O is on or near a site of its own, 2.2 Å from the nearest part of the defect, and has 5 Mg at 2.04 to 2.07 Å and 1 Li at 2.16 Å.", "r²SCAN": -0.76, "HSE06": -0.75, "PBEsol": -0.73}, {"member": "Na_Mg(-1)", "note": "The O is on or near a site of its own, 2.2 Å from the nearest part of the defect, and has 5 Mg at 2.00 to 2.09 Å and 1 Na at 2.22 Å.", "r²SCAN": -0.81, "HSE06": -0.81, "PBEsol": -0.79}, {"member": "Nb_Mg(+3)", "note": "The O is on or near a site of its own, 2.0 Å from the nearest part of the defect, and has 1 Nb at 1.99 Å and 5 Mg at 2.18 to 2.29 Å.", "r²SCAN": 2.26, "HSE06": 2.33, "PBEsol": 2.18}, {"member": "Ni_Mg(+2)", "note": "The O is on or near a site of its own, 1.9 Å from the nearest part of the defect, and has 1 Ni at 1.93 Å and 5 Mg at 2.12 to 2.35 Å. With the hole the lowest empty level lies only 0.16 eV in r²SCAN and 0.12 eV in PBEsol above the highest filled one, at this k-point, and the far atoms feel only part of the charge that they do of a hole in the perfect crystal (57% in r²SCAN and 51% in PBEsol). So some charge may have fallen towards that hole, or another final state may lie close by, and this shift is less sure.", "r²SCAN": 1.13, "HSE06": 1.27, "PBEsol": 1.07}, {"member": "Os_Mg(0)", "note": "The O is on or near a site of its own, 2.2 Å from the nearest part of the defect, and has 5 Mg at 2.05 to 2.10 Å and 1 Os at 2.18 Å.", "r²SCAN": 0.17, "HSE06": 0.22, "PBEsol": 0.22}, {"member": "Pb_Mg(+2)", "note": "The O is on or near a site of its own, 2.1 Å from the nearest part of the defect, and has 5 Mg at 2.12 to 2.17 Å and 1 Pb at 2.14 Å.", "r²SCAN": 1.44, "HSE06": 1.49, "PBEsol": 1.38}, {"member": "Pb_Mg(0)", "note": "The O is on or near a site of its own, 2.3 Å from the nearest part of the defect, and has 5 Mg at 1.95 to 2.16 Å and 1 Pb at 2.34 Å.", "r²SCAN": -0.57, "HSE06": -0.54, "PBEsol": -0.51}, {"member": "Pd_Mg(+2)", "note": "The O is on or near a site of its own, 2.0 Å from the nearest part of the defect, and has 1 Pd at 2.03 Å and 5 Mg at 2.14 to 2.25 Å. With the hole the far atoms feel only part of the charge that they do of a hole in the perfect crystal (66% in r²SCAN and 64% in PBEsol). So some charge may have fallen towards that hole, or another final state may lie close by, and this shift is less sure.", "r²SCAN": 1.44, "HSE06": 1.54, "PBEsol": 1.42}, {"member": "Pt_Mg(+2)", "note": "The O is on or near a site of its own, 2.0 Å from the nearest part of the defect, and has 1 Pt at 2.05 Å and 5 Mg at 2.14 to 2.23 Å. With the hole the far atoms feel only part of the charge that they do of a hole in the perfect crystal (72% in PBEsol). So some charge may have fallen towards that hole, or another final state may lie close by, and this shift is less sure.", "r²SCAN": 1.68, "HSE06": 1.75, "PBEsol": 1.66}, {"member": "Pt_Mg(-2)", "note": "The O is on or near a site of its own, 2.0 Å from the nearest part of the defect, and has 4 Mg at 1.90 to 2.13 Å and 1 Pt at 2.03 Å.", "r²SCAN": -1.37, "HSE06": -1.31, "PBEsol": -1.23}, {"member": "Re_Mg(-1)", "note": "The O is on or near a site of its own, 2.3 Å from the nearest part of the defect, and has 5 Mg at 1.98 to 2.08 Å and 1 Re at 2.26 Å.", "r²SCAN": -0.6, "HSE06": -0.54, "PBEsol": -0.51}, {"member": "Rh_Mg(+1)", "note": "The O is on or near a site of its own, 2.1 Å from the nearest part of the defect, and has 1 Rh at 2.08 Å and 5 Mg at 2.12 to 2.15 Å. With the hole the far atoms feel only part of the charge that they do of a hole in the perfect crystal (74% in PBEsol). So some charge may have fallen towards that hole, or another final state may lie close by, and this shift is less sure.", "r²SCAN": 0.8, "HSE06": 0.86, "PBEsol": 0.81}, {"member": "Sc_Mg(+1)", "note": "The O is on or near a site of its own, 2.1 Å from the nearest part of the defect, and has 1 Sc at 2.10 Å and 5 Mg at 2.12 to 2.14 Å.", "r²SCAN": 0.68, "HSE06": 0.71, "PBEsol": 0.66}, {"member": "Sn_Mg(+2)", "note": "The O is on or near a site of its own, 2.1 Å from the nearest part of the defect, and has 1 Sn at 2.07 Å and 5 Mg at 2.16 to 2.19 Å.", "r²SCAN": 1.64, "HSE06": 1.65, "PBEsol": 1.57}, {"member": "Sn_Mg(0)", "note": "The O is on or near a site of its own, 2.3 Å from the nearest part of the defect, and has 5 Mg at 1.97 to 2.15 Å and 1 Sn at 2.31 Å. With the hole the far atoms feel only part of the charge that they do of a hole in the perfect crystal (75% in PBEsol). So some charge may have fallen towards that hole, or another final state may lie close by, and this shift is less sure.", "r²SCAN": -0.59, "HSE06": -0.56, "PBEsol": -0.51}, {"member": "Tc_Mg(-1)", "note": "The O is on or near a site of its own, 2.2 Å from the nearest part of the defect, and has 5 Mg at 1.98 to 2.08 Å and 1 Tc at 2.25 Å.", "r²SCAN": -0.65, "HSE06": -0.59, "PBEsol": -0.57}, {"member": "Ti_Mg(+2)", "note": "The O is on or near a site of its own, 2.0 Å from the nearest part of the defect, and has 1 Ti at 1.99 Å and 5 Mg at 2.15 to 2.27 Å.", "r²SCAN": 1.37, "HSE06": 1.43, "PBEsol": 1.31}, {"member": "V_Mg(+3)", "note": "The O is on or near a site of its own, 1.9 Å from the nearest part of the defect, and has 1 V at 1.90 Å and 5 Mg at 2.16 to 2.40 Å. With the hole the far atoms feel only part of the charge that they do of a hole in the perfect crystal (73% in PBEsol). So some charge may have fallen towards that hole, or another final state may lie close by, and this shift is less sure.", "r²SCAN": 1.9, "HSE06": 2.04, "PBEsol": 1.8}, {"member": "Y_Mg(+1)", "note": "The O is on or near a site of its own, 2.2 Å from the nearest part of the defect, and has 5 Mg at 2.05 to 2.16 Å and 1 Y at 2.19 Å.", "r²SCAN": 0.61, "HSE06": 0.63, "PBEsol": 0.59}, {"member": "Zn_Mg(0)", "note": "The O is on or near a site of its own, 2.1 Å from the nearest part of the defect, and has 5 Mg at 2.08 to 2.10 Å and 1 Zn at 2.13 Å.", "r²SCAN": -0.04, "HSE06": -0.02, "PBEsol": -0.03}, {"member": "Zr_Mg(+2)", "note": "The O is on or near a site of its own, 2.1 Å from the nearest part of the defect, and has 1 Zr at 2.09 Å and 5 Mg at 2.16 to 2.17 Å.", "r²SCAN": 1.49, "HSE06": 1.53, "PBEsol": 1.44}], "agreement": {"margin": 0.1, "all methods": {"on_each_member's_sign": {"agree": 33, "disagree": 0, "too_close_to_tell": 2}, "on_each_pair's_order": {"agree": 553, "disagree": 0, "too_close_to_tell": 42}}, "HSE06 against r²SCAN": {"on_each_member's_sign": {"agree": 33, "disagree": 0, "too_close_to_tell": 2}, "on_each_pair's_order": {"agree": 555, "disagree": 0, "too_close_to_tell": 40}, "mean_difference": 0.0449, "mean_absolute_difference_as_percent_of_the_mean_size": 4.3, "mean_absolute_difference_in_changes_between_members_as_percent_of_their_mean_size": 2.8}, "PBEsol against r²SCAN": {"on_each_member's_sign": {"agree": 34, "disagree": 0, "too_close_to_tell": 1}, "on_each_pair's_order": {"agree": 558, "disagree": 0, "too_close_to_tell": 37}, "mean_difference": -0.00171, "mean_absolute_difference_as_percent_of_the_mean_size": 5.3, "mean_absolute_difference_in_changes_between_members_as_percent_of_their_mean_size": 5.9}}}, {"quantity": "the Mg 2p shift of the defect's own Mg, or else of the one whose bonds it changes most, or if our count of bonds finds none, of the one within 5.5 Å that has the largest initial-state shift, against its own site in the perfect crystal (or, if it's on none, the mean of the sites), in eV", "methods_and_checks": ["Each is a ΔSCF shift in VASP, with a whole core hole, on r²SCAN's structure in a cell of 160 sites, and is positive for a higher binding energy. A small v is a vacancy. This method missed its lab check: r²SCAN's shifts of hosts' atoms were a mean 56% off those measured for the same bonds at surfaces, at interfaces and in films, mostly too large at charged defects and too small at neutral ones, and its shifts of guests were 89% off. That of Si–H in silicon had the wrong sign, and no metal's line was checked. In our test on one pair of gas molecules, the frozen core of this PAW file for Mg made the Mg 2p shift 13% larger than all-electron ΔSCF's in PySCF."], "members": [{"member": "Ag_Mg(-1)", "note": "The Mg is on or near a site of its own, 4.3 Å from the nearest part of the defect, and has 6 O at 1.95 to 2.12 Å. It was chosen for its initial-state shift.", "r²SCAN": -0.68, "HSE06": -0.68, "PBEsol": -0.65}, {"member": "Al_Mg(+1)", "note": "The Mg is on or near a site of its own, 4.2 Å from the nearest part of the defect, and has 6 O at 2.09 to 2.26 Å. It was chosen for its initial-state shift.", "r²SCAN": 0.49, "HSE06": 0.49, "PBEsol": 0.48}, {"member": "Au_Mg(+3)", "note": "The Mg is on or near a site of its own, 3.1 Å from the nearest part of the defect, and has 6 O at 2.03 to 2.17 Å. It was chosen for its initial-state shift.", "r²SCAN": 1.2, "HSE06": 1.24, "PBEsol": 1.15}, {"member": "Au_Mg(-1)", "note": "The Mg is on or near a site of its own, 4.3 Å from the nearest part of the defect, and has 6 O at 1.93 to 2.12 Å. It was chosen for its initial-state shift.", "r²SCAN": -0.74, "HSE06": -0.74, "PBEsol": -0.71}, {"member": "B_Mg(+1)", "note": "The Mg is on or near a site of its own, 2.4 Å from the nearest part of the defect, and has 6 O at 2.00 to 2.17 Å and 1 B at 2.44 Å.", "r²SCAN": 0.78, "HSE06": 0.78, "PBEsol": 0.75}, {"member": "Cd_Mg(0)", "note": "The Mg is on or near a site of its own, 4.2 Å from the nearest part of the defect, and has 6 O at 2.01 to 2.11 Å. It was chosen for its initial-state shift.", "r²SCAN": -0.17, "HSE06": -0.17, "PBEsol": -0.16}, {"member": "Co_Mg(+1)", "note": "The Mg is on or near a site of its own, 4.2 Å from the nearest part of the defect, and has 6 O at 2.08 to 2.25 Å. It was chosen for its initial-state shift. In the search for starts, another spin was too close to this closed shell to tell which is lower.", "r²SCAN": 0.46, "HSE06": 0.47, "PBEsol": 0.46}, {"member": "Cu_Mg(-1)", "note": "The Mg is on or near a site of its own, 4.2 Å from the nearest part of the defect, and has 6 O at 2.00 to 2.11 Å. It was chosen for its initial-state shift.", "r²SCAN": -0.56, "HSE06": -0.56, "PBEsol": -0.55}, {"member": "Ga_Mg(+1)", "note": "The Mg is on or near a site of its own, 4.2 Å from the nearest part of the defect, and has 6 O at 2.08 to 2.20 Å. It was chosen for its initial-state shift.", "r²SCAN": 0.44, "HSE06": 0.44, "PBEsol": 0.43}, {"member": "Ga_Mg(-1)", "note": "The Mg is on or near a site of its own, 4.3 Å from the nearest part of the defect, and has 6 O at 1.95 to 2.12 Å. It was chosen for its initial-state shift.", "r²SCAN": -0.75, "HSE06": -0.76, "PBEsol": -0.72}, {"member": "Ge_Mg(+2)", "note": "The Mg is on or near a site of its own, 4.3 Å from the nearest part of the defect, and has 6 O at 2.05 to 2.33 Å. It was chosen for its initial-state shift.", "r²SCAN": 0.83, "HSE06": 0.83, "PBEsol": 0.81}, {"member": "Ge_Mg(0)", "note": "The Mg is on or near a site of its own, 4.3 Å from the nearest part of the defect, and has 6 O at 2.01 to 2.11 Å. It was chosen for its initial-state shift.", "r²SCAN": -0.24, "HSE06": -0.24, "PBEsol": -0.22}, {"member": "Hf_Mg(+2)", "note": "The Mg is on or near a site of its own, 3.1 Å from the nearest part of the defect, and has 6 O at 2.04 to 2.17 Å. It was chosen for its initial-state shift.", "r²SCAN": 0.9, "HSE06": 0.9, "PBEsol": 0.88}, {"member": "Hg_Mg(0)", "note": "The Mg is on or near a site of its own, 4.3 Å from the nearest part of the defect, and has 6 O at 1.98 to 2.12 Å. It was chosen for its initial-state shift.", "r²SCAN": -0.25, "HSE06": -0.25, "PBEsol": -0.23}, {"member": "Li_Mg(-1)", "note": "The Mg is on or near a site of its own, 4.2 Å from the nearest part of the defect, and has 6 O at 2.04 to 2.11 Å. It was chosen for its initial-state shift.", "r²SCAN": -0.46, "HSE06": -0.46, "PBEsol": -0.45}, {"member": "Na_Mg(-1)", "note": "The Mg is on or near a site of its own, 4.2 Å from the nearest part of the defect, and has 6 O at 2.00 to 2.11 Å. It was chosen for its initial-state shift.", "r²SCAN": -0.54, "HSE06": -0.54, "PBEsol": -0.53}, {"member": "Nb_Mg(+3)", "note": "The Mg is on or near a site of its own, 3.1 Å from the nearest part of the defect, and has 6 O at 2.02 to 2.19 Å. It was chosen for its initial-state shift.", "r²SCAN": 1.3, "HSE06": 1.29, "PBEsol": 1.27}, {"member": "Ni_Mg(+2)", "note": "The Mg is on or near a site of its own, 4.3 Å from the nearest part of the defect, and has 6 O at 2.04 to 2.35 Å. It was chosen for its initial-state shift.", "r²SCAN": 0.79, "HSE06": 0.8, "PBEsol": 0.77}, {"member": "Os_Mg(0)", "note": "The Mg is on or near a site of its own, 3.0 Å from the nearest part of the defect, and has 6 O at 2.10 to 2.11 Å. It was chosen for its initial-state shift.", "r²SCAN": 0.04, "HSE06": 0.04, "PBEsol": 0.02}, {"member": "Pb_Mg(+2)", "note": "The Mg is on or near a site of its own, 3.1 Å from the nearest part of the defect, and has 6 O at 2.04 to 2.17 Å. It was chosen for its initial-state shift.", "r²SCAN": 0.9, "HSE06": 0.9, "PBEsol": 0.87}, {"member": "Pb_Mg(0)", "note": "The Mg is on or near a site of its own, 4.3 Å from the nearest part of the defect, and has 6 O at 1.95 to 2.13 Å. It was chosen for its initial-state shift.", "r²SCAN": -0.37, "HSE06": -0.38, "PBEsol": -0.35}, {"member": "Pd_Mg(+2)", "note": "The Mg is on or near a site of its own, 3.0 Å from the nearest part of the defect, and has 6 O at 2.06 to 2.14 Å. It was chosen for its initial-state shift.", "r²SCAN": 0.78, "HSE06": 0.8, "PBEsol": 0.75}, {"member": "Pt_Mg(+2)", "note": "The Mg is on or near a site of its own, 3.0 Å from the nearest part of the defect, and has 6 O at 2.05 to 2.14 Å. It was chosen for its initial-state shift.", "r²SCAN": 0.81, "HSE06": 0.83, "PBEsol": 0.79}, {"member": "Pt_Mg(-2)", "note": "The Mg is on or near a site of its own, 2.3 Å from the nearest part of the defect, and has 4 O at 1.98 to 2.17 Å and 1 Pt at 2.34 Å.", "r²SCAN": -1.29, "HSE06": -1.26, "PBEsol": -1.22}, {"member": "Re_Mg(-1)", "note": "The Mg is on or near a site of its own, 4.2 Å from the nearest part of the defect, and has 6 O at 1.98 to 2.11 Å. It was chosen for its initial-state shift.", "r²SCAN": -0.52, "HSE06": -0.51, "PBEsol": -0.49}, {"member": "Rh_Mg(+1)", "note": "The Mg is on or near a site of its own, 4.2 Å from the nearest part of the defect, and has 6 O at 2.07 to 2.15 Å. It was chosen for its initial-state shift.", "r²SCAN": 0.41, "HSE06": 0.41, "PBEsol": 0.42}, {"member": "Sc_Mg(+1)", "note": "The Mg is on or near a site of its own, 3.0 Å from the nearest part of the defect, and has 6 O at 2.07 to 2.14 Å. It was chosen for its initial-state shift.", "r²SCAN": 0.45, "HSE06": 0.45, "PBEsol": 0.44}, {"member": "Sn_Mg(+2)", "note": "The Mg is on or near a site of its own, 3.1 Å from the nearest part of the defect, and has 6 O at 2.04 to 2.16 Å. It was chosen for its initial-state shift.", "r²SCAN": 0.88, "HSE06": 0.88, "PBEsol": 0.85}, {"member": "Sn_Mg(0)", "note": "The Mg is on or near a site of its own, 4.3 Å from the nearest part of the defect, and has 6 O at 1.97 to 2.12 Å. It was chosen for its initial-state shift.", "r²SCAN": -0.34, "HSE06": -0.35, "PBEsol": -0.31}, {"member": "Tc_Mg(-1)", "note": "The Mg is on or near a site of its own, 4.2 Å from the nearest part of the defect, and has 6 O at 1.98 to 2.11 Å. It was chosen for its initial-state shift.", "r²SCAN": -0.53, "HSE06": -0.52, "PBEsol": -0.49}, {"member": "Ti_Mg(+2)", "note": "The Mg is on or near a site of its own, 3.0 Å from the nearest part of the defect, and has 6 O at 2.05 to 2.15 Å. It was chosen for its initial-state shift.", "r²SCAN": 0.83, "HSE06": 0.83, "PBEsol": 0.81}, {"member": "V_Mg(+3)", "note": "The Mg is on or near a site of its own, 3.0 Å from the nearest part of the defect, and has 6 O at 2.04 to 2.16 Å. It was chosen for its initial-state shift.", "r²SCAN": 1.21, "HSE06": 1.23, "PBEsol": 1.17}, {"member": "Y_Mg(+1)", "note": "The Mg is on or near a site of its own, 3.1 Å from the nearest part of the defect, and has 6 O at 2.05 to 2.16 Å. It was chosen for its initial-state shift.", "r²SCAN": 0.5, "HSE06": 0.5, "PBEsol": 0.48}, {"member": "Zn_Mg(0)", "note": "The Mg is on or near a site of its own, 3.0 Å from the nearest part of the defect, and has 6 O at 2.10 Å. It was chosen for its initial-state shift.", "r²SCAN": 0.02, "HSE06": 0.02, "PBEsol": 0.01}, {"member": "Zr_Mg(+2)", "note": "The Mg is on or near a site of its own, 3.1 Å from the nearest part of the defect, and has 6 O at 2.04 to 2.17 Å. It was chosen for its initial-state shift.", "r²SCAN": 0.9, "HSE06": 0.9, "PBEsol": 0.88}], "agreement": {"margin": 0.1, "all methods": {"on_each_member's_sign": {"agree": 33, "disagree": 0, "too_close_to_tell": 2}, "on_each_pair's_order": {"agree": 513, "disagree": 0, "too_close_to_tell": 82}}, "HSE06 against r²SCAN": {"on_each_member's_sign": {"agree": 33, "disagree": 0, "too_close_to_tell": 2}, "on_each_pair's_order": {"agree": 514, "disagree": 0, "too_close_to_tell": 81}, "mean_difference": 0.00371, "mean_absolute_difference_as_percent_of_the_mean_size": 0.9, "mean_absolute_difference_in_changes_between_members_as_percent_of_their_mean_size": 1.3}, "PBEsol against r²SCAN": {"on_each_member's_sign": {"agree": 33, "disagree": 0, "too_close_to_tell": 2}, "on_each_pair's_order": {"agree": 518, "disagree": 0, "too_close_to_tell": 77}, "mean_difference": -0.002, "mean_absolute_difference_as_percent_of_the_mean_size": 3.6, "mean_absolute_difference_in_changes_between_members_as_percent_of_their_mean_size": 3.8}}}]}